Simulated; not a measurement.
{"formula": "Ba7CaIr2O12", "space_group": "R32", "property": "a calculation that gave no result", "of": {"calculation": "magnetocrystalline anisotropy", "settings": {"functional": "r2SCAN", "self-consistent": false}}, "method": {"name": "magnetocrystalline anisotropy, for the crystal as relaxed in r²SCAN", "program": "dft"}, "notes": ["The remaining notes are on the crystal's structure and ground state.", "The ground state's two gaps alone don't show whether spin–orbit coupling has inverted the bands.", "The magnetic orders were compared without spin–orbit coupling, which is strong on Ir, and can change which is lowest.", "r²SCAN can choose the wrong magnetic order, or give one to a crystal that really has none."], "caution": "The crystal's structure or ground state is in some doubt; see the notes after the results.", "structure": {"cell": {"a": 10.262, "c": 12.195}, "sites": [["Ba", "3a", 0, 0, 0], ["Ba", "9d", 0.3645, 0, 0], ["Ba", "9e", 0.6385, 0, 0.5], ["Ca", "3b", 0, 0, 0.5], ["Ir", "6c", 0, 0, 0.2583], ["O", "18f", 0.0202, 0.1739, 0.1599], ["O", "18f", 0.0192, 0.8495, 0.6406]], "relaxed_in": "r²SCAN", "starting_structure": "a guess, made by putting other elements into another crystal's structure, and relaxing or resizing it with learned potentials"}, "ground_state": {"method": "r²SCAN", "program": "dft", "energy_above_hull_meV_per_atom": 8, "magnetic_order": "ferromagnetic", "kind_of_order_is_decided_in_this_method": false}, "notes_on_the_results": {"notes": ["The anisotropy is not settled, since second variation couldn't be solved, and self-consistent runs alone aren't made for an order of so low a symmetry. The finest k-mesh has 45 points, with a smearing of 0.05 eV.", "The remaining notes are on the crystal's structure and ground state.", "The magnetic order is undecided, since the lowest states are too close to rank with confidence.", "The gap depends on the order: in r²SCAN and on the same k-points, another state, with opposed spins and no net moment, has a gap that is 0.19 eV wider.", "A distortion to a lower symmetry strains the crystal by up to 0.6% and shifts atoms by up to 0.04 Å, which is averaged out in the structure that is given.", "Without a U, the gap in r²SCAN of a compound with moments on an open d shell can be several times too narrow."]}, "run_times": {"this_calculation": ["r²SCAN single point with force-theorem magnetic anisotropy, stopped by an error (22 atoms, 45 k-points, spin-polarised): 96 s on 16 vCPUs (AMD EPYC).", "r²SCAN single point (22 atoms, 45 k-points, spin-polarised): 49 s on 16 vCPUs (AMD EPYC).", "pymatgen, Ewald sums of magnetic dipoles: 1 s on 4 vCPUs (Intel Xeon).", "Together these used 39 vCPU-minutes."]}}